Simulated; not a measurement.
{"formula": "RaF4", "space_group": "R-3m", "property": "effective masses", "method": {"name": "r²SCAN without spin–orbit coupling or phonons, as the bare bands' conductivity masses, averaged over each edge's carriers at 300 K", "program": "The DFT code and BoltzTraP2 26.3.1", "known_error": "We have no test on bands as narrow as its electrons', whose masses depend strongly on the functional, and whose real carriers often hop as small polarons, while in our tests the holes' masses of nine semiconductors were 13% off HSE06's."}, "notes": ["A carrier's mass is the harmonic mean over directions.", "The distance to the next band is the least at one k-point, among the states within 0.1 eV of the edge.", "Spin–orbit coupling on its heavy atoms can change the masses markedly.", "Values are capped at 50 mₑ. A heavier mass is only rough, and the interpolation's noise can make it far too light.", "Coordinates of k are in the reciprocal axes of the conventional cell.", "The remaining notes are on the crystal's structure and ground state.", "Nearly all the compounds of Ra from which the hull is built are copies of like elements' compounds, so a missing competing phase is likelier than usual.", "The gap of a halide in r²SCAN is typically 25 to 35% too narrow, by our tests."], "structure": {"cell": {"a": 4.819, "c": 11.241}, "sites": [["Ra", "3a", 0, 0, 0], ["F", "6c", 0, 0, 0.2455], ["F", "6c", 0, 0, 0.4284]], "relaxed_in": "r²SCAN", "starting_structure": "a guess, made by putting other elements into another crystal's structure, with its cell estimated from like compounds, by learned potentials and a fit to DFT's volumes"}, "values": {"electron_mass_mₑ": 3.0, "electron_masses_by_direction_mₑ": {"in the ab plane": "over 50", "along c": 1.0}, "electron_density_of_states_mass_mₑ": 21, "effective_density_of_conduction_states_at_300_K_per_cm3": 2.4e+21, "conduction_bottom_at": "near k = (0, 0.08, 0.56)", "distance_to_the_next_conduction_band_eV": "over 5", "hole_mass_mₑ": 0.98, "hole_masses_by_direction_mₑ": {"in the ab plane": 30, "along c": 0.33}, "hole_density_of_states_mass_mₑ": 14, "effective_density_of_valence_states_at_300_K_per_cm3": 1.4e+21, "valence_top_at": "zone-boundary point k = (0.5, 0, 0.5)", "distance_to_the_next_valence_band_eV": 0.16}, "ground_state": {"method": "r²SCAN", "program": "dft", "energy_above_hull_meV_per_atom": 0, "magnetic_order": "none"}, "notes_on_the_results": {"notes": ["Electrons, whose edge lies at a point near k = (0, 0.08, 0.56): 210 mₑ in the ab plane and 1.02 along c, with a harmonic mean of 3.03. Their density-of-states mass, with all bands and valleys, is 21.0 mₑ. At the edge's own wavevector, the next band lies 7.28 eV higher. Among the states within 0.1 eV of the edge, that vertical distance falls to about 6.72 eV.", "The remaining notes are on the crystal's structure and ground state.", "The crystal's relaxation began in space group P-1 with 10 atoms in the primitive cell, and ended within 0.03 Å of the higher symmetry of space group R-3m."]}, "run_times": {"this_property": ["r²SCAN single point with band energies, 6 runs (5 atoms, 5×5×5 k-mesh): from 5 s (bands at 1 k-point) to 22 s (bands at 269 k-points) on 4 vCPUs (Intel Xeon), summing to 82 s.", "BoltzTraP2, band interpolation and Boltzmann transport (5 atoms, 4 bands, 609 irreducible k-points): 11 s on 4 vCPUs (AMD EPYC).", "Together these used 6.2 vCPU-minutes."]}}